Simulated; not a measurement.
{"property": "nucleation of a metal on a surface: a small cluster, flat against heaped", "metal": "Ag", "atoms": 5, "substrate": "monolayer 1T-SnS₂", "series": ["Ag clusters on monolayer 1T-SnS₂, by the number of atoms", "Clusters of 5 atoms on monolayer 1T-SnS₂, by the metal", "Clusters of 5 Ag atoms, by the substrate"], "slab": "It's one free-standing layer. Its cell has 48 atoms.", "method": "Plane-wave PAW DFT, with a dipole correction, a 2×2 k-mesh and 0.03 eV of Gaussian smearing, from which the energies are extrapolated to none. r²SCAN+rVV10 (cutoff 450 eV) chose the structures. PBEsol (420 eV) and rev-vdW-DF2 (420 eV) relaxed those again wherever they give a value, with no wider search. Each of these has its own lattice constant. In the DFT code each final energy had a search for lower electronic states with collinear spins, which doesn't try every magnetic order. There is no spin–orbit, zero-point or thermal term, and no vibrations were calculated. The free atom is in each method's lowest state, which needn't be the real atom's.", "search": "The learned potentials PET-MAD-S v1.6.0 and PET-OMat-S v1.0.0 (with D3) and a third one relaxed 502 random, grown and altered starts, and any that split or came within 4.3 Å of its periodic image was dropped. r²SCAN+rVV10 at 450 eV on a 1×1 k-mesh shifted off Γ began to relax 13 of their low structures, and went on with 4, of which 2 had the full settings. A potential also chose some of the relaxations' steps, but every structure here ends on DFT's own forces (at most 0.06 eV/Å, or 0.08 in the other relaxed methods).", "definitions": "A cluster is heaped if an atom sits on top of others, or stands over 1.2 Å above one and clearly further from the slab, so an upright one counts. Any other is called flat, and can be tilted, puckered or even three-dimensional. Either may be a saddle. One under which a bond of the slab has parted counts apart, as reacted. Reactions, alloying and defects weren't searched for. But for their difference, the energies are of the lower of flat and heaped, and a positive binding is a gain.", "known_errors": "This method missed our own marks against measurements. In r²SCAN+rVV10, dimers' binding on metals had a median error of 47% (0.09 eV; always guessing the measured median gives 34%), too strong in 6 of 14, with the right sign in 10 of 11 changes over 0.1 eV. Lone atoms' binding, nearly all on metals, had a median error of 26% (0.53 eV; always guessing the measured median gives 15%), too strong in 21 of 26, with the right sign in 48 of 62 changes over 0.1 eV. Whether the flat cluster of six is the lower gave the observed wetting in 50 of 59 pairs, and wrongly said 'wets' in 9 and 'does not wet' in 0, while guessing that metals alone are wetted gets 50. No nitride, silica or passivated face was among these. A search of twice the effort from another seed, on 25 random pairs of this sort, ended over 0.1 eV lower for 8 of 129 structures and as much higher for 1 (by at most 1.2 eV, or 11% of that one's binding against free atoms). It found 6 forms that the first hadn't, and missed 3. With a denser mesh (and a metal one layer thicker) or a wider sheet, the binding per atom of 12 clusters of four against free atoms moved by at most 0.09 eV (2%). Heaped less flat moved by at most 0.11 eV (10% of its mean size), but for one case whose new search missed the lowest heap, by 2.0 eV.", "energies_eV": {"binding per atom, against lone adatoms": {"r²SCAN+rVV10": 0.31, "PBEsol": 0.19, "rev-vdW-DF2": 0.19}, "binding of the last atom, against a lone adatom": {"r²SCAN+rVV10": 0.39, "PBEsol": 0.22, "rev-vdW-DF2": 0.22}, "energy per atom over the bulk metal": {"r²SCAN+rVV10": 1.1, "PBEsol": 0.96, "rev-vdW-DF2": 0.87}, "binding per atom, against free atoms": {"r²SCAN+rVV10": 2.07, "PBEsol": 2.13, "rev-vdW-DF2": 1.9}, "binding against two clusters, of 3 and 2 atoms": {"r²SCAN+rVV10": 1.22, "PBEsol": 1.11, "rev-vdW-DF2": 0.97}}, "agreement_on_the_sign": {"binding per atom, against lone adatoms": "all 3 methods agree"}, "forms_not_found": {"flat": "Of the flat structures that r²SCAN+rVV10 followed, 2 became heaped."}, "structures_in_r²SCAN+rVV10": {"surface_cell_ang": [[14.62, 0.0], [7.31, 12.66]], "heaped": {"shape": "three-dimensional", "raised_atoms": 1, "distances_between_neighbours_ang": [2.71, 2.72, 2.72, 2.73, 2.77, 2.78, 2.87], "each_atom's_nearest_in_the_slab_ang": ["S 3.66", "S 2.58, S 2.70, S 2.72", "S 2.56, S 2.71, S 2.74", "S 2.50", "S 2.49"], "heights_over_the_clean_slab's_highest_atom_but_H_ang": [3.5, 1.61, 1.61, 1.95, 1.95], "largest_move_of_a_slab_atom_but_H_ang": 0.2, "bader_charge_e": 1.12, "atoms'_Hirshfeld_moments_muB": [0.0, 0.0, 0.0, 0.0, 0.0], "moment_of_the_cell_muB": 0.0, "work_function_eV": 4.36, "binding_within_the_cluster_lifted_off_and_frozen_eV": 6.34, "binding_of_that_frozen_cluster_to_the_slab_eV": 3.99, "distance_to_its_periodic_image_ang": 10.8, "atoms_from_its_middle_ang": ["Ag 0.26 -0.14 1.38", "Ag 1.98 0.94 -0.51", "Ag 0.24 -2.16 -0.52", "Ag -1.94 -0.57 -0.17", "Ag -0.54 1.93 -0.18"], "nearest_slab_atoms_ang": ["S -1.63 3.10 -2.09", "S -3.47 -0.08 -2.08", "S 1.95 -3.17 -2.13", "S 3.75 -0.05 -2.12", "S 2.01 3.10 -2.14", "S -1.65 -3.23 -2.14", "S 0.17 -0.07 -2.28"]}}, "lone_adatom": {"binding_against_the_free_atom_eV": {"r²SCAN+rVV10": 1.76, "PBEsol": 1.94, "rev-vdW-DF2": 1.71}, "in_r²SCAN+rVV10": {"each_atom's_nearest_in_the_slab_ang": ["S 2.54, S 2.55, S 2.55"], "heights_over_the_clean_slab's_highest_atom_but_H_ang": [1.45], "largest_move_of_a_slab_atom_but_H_ang": 0.06, "bader_charge_e": 0.54, "atoms'_Hirshfeld_moments_muB": [0.0], "moment_of_the_cell_muB": 0.0, "work_function_eV": 4.72}}, "free_atom's_unpaired_electrons": {"r²SCAN+rVV10": 1.0, "PBEsol": 1.0, "rev-vdW-DF2": 1.0, "HSE06+D3(BJ)": 1.0}, "bulk_metal_cohesive_energy_eV": {"r²SCAN+rVV10": 3.17, "PBEsol": 3.09, "rev-vdW-DF2": 2.77}, "clean_slab_in_r²SCAN+rVV10": {"band_edges_from_the_vacuum_on_a_3x3_mesh_through_Gamma_eV": [-7.12, -5.16]}, "other_runs": "Those of the lone adatom, the clean slab and the other references are in this pair's record of two atoms, and each smaller cluster's in its own.", "run_times": ["relaxations with a learned potential, and not DFT, 4 runs (53 atoms): 2 to 19 s each on one shared H100.", "search for a cluster's structures on the learned potential PET-MAD-S v1.6.0 (53 atoms): 224 s on 8 vCPUs (Intel Xeon).", "search for a cluster's structures on the learned potential PET-OMat-S v1.0.0 (53 atoms): 310 s on 8 vCPUs (AMD EPYC).", "r²SCAN+rVV10 points of a first look at a cluster (first steps chosen on PET-MAD-S v1.6.0, corrected to them), in the DFT code, 5 runs (53 atoms): 117 to 429 s each on 8 vCPUs (AMD EPYC, Intel Xeon).", "r²SCAN+rVV10 points of a first look at a cluster (first steps chosen on PET-OMat-S v1.0.0, corrected to them), in the DFT code, 5 runs (53 atoms): 138 to 201 s each on 8 vCPUs (AMD EPYC, AMD EPYC 9755, Intel Xeon).", "r²SCAN+rVV10 points of a first look at a cluster, in the DFT code, 3 runs (53 atoms): 96 to 225 s each on 8 vCPUs (AMD EPYC, AMD EPYC 9755).", "r²SCAN+rVV10 points that relax a cluster (first steps chosen on PET-OMat-S v1.0.0, corrected to them), in the DFT code, 2 runs (53 atoms): 42 s each on 8 vCPUs (AMD EPYC, Intel Xeon).", "r²SCAN+rVV10 points that relax a cluster (first steps chosen on PET-MAD-S v1.6.0, corrected to them), in the DFT code (53 atoms): 177 s on 8 vCPUs (Intel Xeon).", "r²SCAN+rVV10 points that relax a cluster, in the DFT code (53 atoms): 166 s on 8 vCPUs (Intel Xeon).", "r²SCAN+rVV10 points that relax a cluster, with the search for lower states, in the DFT code (53 atoms): 239 s on 16 vCPUs (AMD EPYC).", "r²SCAN+rVV10 points that relax a cluster, with the search for lower states (first steps chosen on PET-OMat-S v1.0.0, corrected to them), in the DFT code (53 atoms): 254 s on 16 vCPUs (AMD EPYC).", "PBEsol points that relax a cluster, with the search for lower states (first steps chosen on PET-OMat-S v1.0.0, corrected to them), in the DFT code (53 atoms): 220 s on 16 vCPUs (Intel Xeon).", "rev-vdW-DF2 points that relax a cluster, with the search for lower states (first steps chosen on PET-OMat-S v1.0.0, corrected to them), in the DFT code (53 atoms): 201 s on 16 vCPUs (Intel Xeon).", "r²SCAN+rVV10 single points of a cluster lifted off its slab, with the search for lower states, in the DFT code (5 atoms): 70 s on 8 vCPUs (AMD EPYC)."]}